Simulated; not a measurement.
{"series": "Adsorption of the hydrides of group 16 on bare C54-TiSi₂(001), beyond DFT", "what_changes": "the element", "about": "These values are gathered from the members' own records, and the series may have further members that aren't given here. A pair of members is compared in the methods that have both. The methods disagree on it if two put it in opposite orders, each by more than any stated margin, and it's otherwise too close to tell if one is within that margin. Signs are counted likewise. A percentage is null where the mean size is within the margin. Agreement between methods doesn't show that they're right.", "quantities": [{"quantity": "adsorption energy, in eV", "methods_and_checks": ["Plane-wave PAW DFT, with one adsorbate in a periodic slab's cell. A learned potential proposed the poses, r²SCAN+rVV10 relaxed the best, and the other functionals took its lowest structure, which they relaxed again on metals and left as it was elsewhere, so another form may be lower in them. Each value is for the lowest structure found in which the adsorbate stays whole, counted from the clean slab and the free adsorbate, and is negative for binding. A member that reacted in every start, or in effect in its lowest structure, is missing. Reactions weren't searched for and no barrier was calculated, so a member with no remark on a lower product may be only metastable too. Members can also differ in their cell, as each one's coverage shows, and unlike surfaces in their slab's thickness and in how fully they're ended. The methods beyond DFT are single points on r²SCAN+rVV10's structures. The RPA takes the whole slab and PBEsol's orbitals, and rSE adds renormalised single excitations. A CCSD(T)-corrected value is RPA+rSE's on the slab, or failing that r²SCAN+rVV10's, plus CCSD(T)'s difference from it on a capped cluster."], "members": [{"member": "H2O", "note": "0.6 per nm²; O bonded to the surface's Ti at 2.20 Å; counted from a metastable form of the clean slab; in r²SCAN+rVV10 its class is unchecked against measurements; in RPA its class is unchecked against measurements", "RPA": -0.82, "r²SCAN+rVV10": -1.03, "rev-vdW-DF2": -0.93, "optB88-vdW": -0.97, "RPBE": -0.56}, {"member": "H2S", "note": "0.6 per nm²; S bonded to the surface's Ti at 2.60 Å; counted from a metastable form of the clean slab; the search also met a lower product of a reaction, at -1.81 eV in r²SCAN+rVV10; in r²SCAN+rVV10 its class is unchecked against measurements; in RPA its class is unchecked against measurements", "RPA": -0.74, "r²SCAN+rVV10": -0.92, "rev-vdW-DF2": -0.9, "optB88-vdW": -0.93, "RPBE": -0.43}], "agreement": {"margin": 0.05, "all methods": {"on_each_member's_sign": {"agree": 2, "disagree": 0}, "on_each_pair's_order": {"agree": 0, "disagree": 0, "too_close_to_tell": 1}}, "r²SCAN+rVV10 against RPA": {"on_each_member's_sign": {"agree": 2, "disagree": 0}, "on_each_pair's_order": {"agree": 1, "disagree": 0}, "mean_difference": -0.195, "mean_absolute_difference_as_percent_of_the_mean_size": 25.0, "mean_absolute_difference_in_changes_between_members_as_percent_of_their_mean_size": 37.5}, "rev-vdW-DF2 against RPA": {"on_each_member's_sign": {"agree": 2, "disagree": 0}, "on_each_pair's_order": {"agree": 0, "disagree": 0, "too_close_to_tell": 1}, "mean_difference": -0.135, "mean_absolute_difference_as_percent_of_the_mean_size": 17.3, "mean_absolute_difference_in_changes_between_members_as_percent_of_their_mean_size": 62.5}, "optB88-vdW against RPA": {"on_each_member's_sign": {"agree": 2, "disagree": 0}, "on_each_pair's_order": {"agree": 0, "disagree": 0, "too_close_to_tell": 1}, "mean_difference": -0.17, "mean_absolute_difference_as_percent_of_the_mean_size": 21.8, "mean_absolute_difference_in_changes_between_members_as_percent_of_their_mean_size": 50.0}, "RPBE against RPA": {"on_each_member's_sign": {"agree": 2, "disagree": 0}, "on_each_pair's_order": {"agree": 1, "disagree": 0}, "mean_difference": 0.285, "mean_absolute_difference_as_percent_of_the_mean_size": 36.5, "mean_absolute_difference_in_changes_between_members_as_percent_of_their_mean_size": 62.5}}}]}